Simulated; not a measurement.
{"formula": "Mg2TcN3", "space_group": "P-1", "property": "orbital make-up of the electronic states", "method": {"name": "r²SCAN, with Löwdin's projections of the states", "program": "our DFT code", "known_error": "In our tests on 61 crystals, our DFT code and VASP agreed within 0.05 eV on a centre and 1 point on a share nine times in ten, but another choice of orbitals often changes a share by 10 to 60% of itself, and typically moves a centre by 0.1 eV, or by 0.3 for an early metal's d and 0.7 for a metal's p."}, "notes": ["Our DFT code projects the states on free atoms' orbitals, made orthogonal by Löwdin's method, and our own script averages over energy, so counts and shares are approximate.", "A shell's centre is the mean energy of the middle 80% of its filled states, over all its element's atoms, and its marks are the means around their 10% and 90% points. Its count includes its share of the bonds, so a formally empty shell has one too.", "What a shell has below the lowest energy that is counted, as in the 2s bands of N, O and F, is left out, so its count can be short.", "Energies are from the valence-band top, and states are counted down to −12 eV. A shell may have gaps between its marks, so its centre is a mean and needn't be a level. Weight in a distant band can pull a mark far out, and the centre too.", "The shares of the highest filled and the lowest empty state are means over any states that are degenerate with them. Those within 0.3 eV can differ, since a flatter band nearby can outweigh that state.", "The rest of the states lies in shells that aren't named, such as most elements' outer s, or in no orbital, as between the atoms. Most metals' empty p shells aren't projected on, so their neighbours' counts and shares take in part of that weight.", "The remaining notes are on the crystal's structure and ground state.", "r²SCAN can choose the wrong magnetic order, or give one to a crystal that really has none."], "caution": "The crystal's structure or ground state is in some doubt; see the notes after the results.", "values": {"filled_shells": {"Tc 4d": {"electrons_per_atom": 5.0, "centre_eV": -4.47, "lower_mark_eV": -6.6, "upper_mark_eV": -0.7}, "N 2p": {"electrons_per_atom": 4.5, "centre_eV": -3.91, "lower_mark_eV": -6.3, "upper_mark_eV": -1.6}}, "shares_within_0.3_eV_of_the_valence_band_top_percent": {"Tc 4d": 48, "N 2p": 46, "the rest": 6}, "shares_within_0.3_eV_of_the_conduction_band_bottom_percent": {"Tc 4d": 67, "N 2p": 26, "the rest": 8}, "shares_of_the_highest_filled_state_percent": {"Tc 4d": 49, "N 2p": 45, "the rest": 6}, "shares_of_the_lowest_empty_state_percent": {"Tc 4d": 64, "N 2p": 25, "the rest": 10}}, "structure": {"cell": {"a": 5.396, "b": 5.65, "c": 5.703, "alpha": 65.82, "beta": 65.41, "gamma": 67.57}, "sites": [["Mg", "2i", 0.0769, 0.4278, 0.2516], ["Mg", "2i", 0.4159, 0.7458, 0.587], ["Tc", "2i", 0.275, 0.9271, 0.0772], ["N", "2i", 0.0534, 0.7784, 0.9273], ["N", "2i", 0.258, 0.6163, 0.3807], ["N", "2i", 0.4206, 0.091, 0.2476]], "relaxed_in": "r²SCAN", "starting_structure": "a guess, made by putting other elements into another crystal's structure, and relaxing or resizing it with learned potentials"}, "ground_state": {"method": "r²SCAN", "program": "our DFT code", "energy_above_hull_meV_per_atom": 0, "magnetic_order": "antiferromagnetic"}, "notes_on_the_results": {"notes": ["The remaining notes are on the crystal's structure and ground state.", "Without a U, the gap in r²SCAN of a compound with moments on an open d shell can be several times too narrow."]}, "run_times": {"this_property": ["Our DFT code, r²SCAN single point with density of states (24 atoms, 144 k-points, 847-point k-mesh for the density of states, spin-polarised): 3.3 min on 16 vCPUs (AMD EPYC)."]}}